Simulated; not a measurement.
{"formula": "TiPd5Au2", "space_group": "I4/mmm", "property": "plasma frequency and Fermi velocity", "method": {"name": "r²SCAN", "program": "The DFT code and BoltzTraP2 26.3.1", "known_error": "In our tests on 28 metals, its plasma frequencies missed the measured ones by 13% in the median and were mostly too high, most of all in the magnets Fe and FeSn, at 1.7 and 2.6 times the measured."}, "notes": ["BoltzTraP2 interpolated the bands from 1066 irreducible k-points. The sums over the Fermi surface are at 300 K, without spin–orbit coupling. The plasma frequency is Drude's, unscreened. All electrons are taken to have one mean free path λ, which isn't calculated. Correlations that make electrons heavier are left out."], "values": {"plasma_frequency_eV": 3.35, "rms_fermi_velocity_1e5_m_per_s": 3.95, "resistivity_times_mean_free_path_1e-16_ohm_m2": 22.2, "lowest_plasma_frequency_eV": 3.26, "highest_plasma_frequency_eV": 3.53, "resistivity_times_mean_free_path_along_best_axis_1e-16_ohm_m2": 21.5, "resistivity_times_mean_free_path_along_worst_axis_1e-16_ohm_m2": 22.6}, "structure": {"cell": {"a": 4.006, "c": 15.461}, "sites": [["Ti", "2a", 0, 0, 0], ["Pd", "2b", 0, 0, 0.5], ["Pd", "8g", 0, 0.5, 0.1179], ["Au", "4e", 0, 0, 0.2521]], "relaxed_in": "r²SCAN", "starting_structure": "a guess, made by putting other elements into another crystal's structure, and relaxing or resizing it with learned potentials"}, "ground_state": {"method": "r²SCAN", "program": "dft", "energy_above_hull_meV_per_atom": 4, "magnetic_order": "none"}, "notes_on_the_results": {"notes": ["The plasma frequency is 3.26 eV in the ab plane and 3.53 along c, with a root mean square of 3.35. On their own k-mesh, these sums have 0.43 states per eV and atom at the Fermi level.", "The resistivity times λ is 22.6 × 10⁻¹⁶ Ω m² in the ab plane and 21.5 along c, with a harmonic mean of 22.2."]}, "run_times": {"this_property": ["r²SCAN single point with band energies, 2 runs (8 atoms, 400 k-points): 20 s (bands at 65 k-points) and 28 s (bands at 161 k-points) on 4 vCPUs (AMD EPYC).", "r²SCAN single point with band energies, 5 runs (8 atoms, 400 k-points): from 11 s (bands at 387 k-points) to 19 s (bands at 1,066 k-points) on 16 vCPUs (AMD EPYC), summing to 71 s.", "BoltzTraP2, band interpolation and Boltzmann transport, 4 runs (8 atoms, 7 bands): from 4 s (65 irreducible k-points) to 19 s (1,066 irreducible k-points) on 4 vCPUs (AMD EPYC), summing to 42 s.", "Together these used 25 vCPU-minutes."]}}